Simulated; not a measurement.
{"series": "Adsorption of SiF4 on fluorinated crystalline oxides", "what_changes": "the oxide", "about": "These values are gathered from the members' own records, and the series may have further members that aren't given here. A pair of members is compared in the methods that have both. The methods disagree on it if two put it in opposite orders, each by more than any stated margin, and it's otherwise too close to tell if one is within that margin. Signs are counted likewise. A percentage is null where the mean size is within the margin. Agreement between methods doesn't show that they're right.", "quantities": [{"quantity": "adsorption energy, in eV", "methods_and_checks": ["Plane-wave PAW DFT, with one adsorbate in a periodic slab's cell. A learned potential proposed the poses, r²SCAN+rVV10 relaxed the best, and the other functionals took its lowest structure, which they relaxed again on metals and left as it was elsewhere, so another form may be lower in them. Each value is for the lowest structure found in which the adsorbate stays whole, counted from the clean slab and the free adsorbate, and is negative for binding. A member that reacted in every start, or in effect in its lowest structure, is missing. Reactions weren't searched for and no barrier was calculated, so a member with no remark on a lower product may be only metastable too. Members can also differ in their cell, as each one's coverage shows, and unlike surfaces in their slab's thickness and in how fully they're ended."], "members": [{"member": "fluorinated α-Al₂O₃(0001), with 15.3 bridging F per nm²", "note": "0.7 per nm²; no bond to the surface; its class is unchecked against measurements", "r²SCAN+rVV10": -0.26, "rev-vdW-DF2": -0.18, "RPBE-D3": -0.21, "HSE06-D3": -0.26, "ωB97M-V": -0.24}, {"member": "α-cristobalite SiO₂(101) with 4.9 F per nm²", "note": "0.6 per nm²; no bond to the surface; its class is unchecked against measurements", "r²SCAN+rVV10": -0.32, "rev-vdW-DF2": -0.21, "RPBE-D3": -0.21, "HSE06-D3": -0.27, "ωB97M-V": -0.29}, {"member": "fluorinated anatase TiO₂(101), with 5.2 terminal F and 5.2 bridging F per nm²", "note": "0.9 per nm²; no bond to the surface; its class is unchecked against measurements", "r²SCAN+rVV10": -0.3, "rev-vdW-DF2": -0.18, "RPBE-D3": -0.21, "HSE06-D3": -0.29, "ωB97M-V": -0.26}, {"member": "fluorinated wurtzite ZnO(10-10), with 11.9 F per nm²", "note": "0.7 per nm²; Si bonded to the surface's O at 1.66 Å, with 1 Zn–F and 1 Zn–O bonds of the slab opened; counted from a metastable form of the clean slab; its class is unchecked against measurements; its own record has a doubt", "r²SCAN+rVV10": -0.77, "rev-vdW-DF2": -0.02, "RPBE-D3": 0.46, "HSE06-D3": -0.37, "ωB97M-V": -0.7}, {"member": "fluorinated β-Ga₂O₃(010), with 2.9 terminal F and 8.7 bridging F per nm²", "note": "0.7 per nm²; F bonded to the surface's Ga at 2.15 Å; counted from a metastable form of the clean slab; its class is unchecked against measurements", "r²SCAN+rVV10": -0.8, "rev-vdW-DF2": -0.47, "RPBE-D3": -0.26, "HSE06-D3": -0.61, "ωB97M-V": -0.74}, {"member": "fluorinated bixbyite Y₂O₃(111), with 3.1 bridging F per nm²", "note": "0.5 per nm²; Si bonded to the surface's O at 1.65 Å; its class is unchecked against measurements", "r²SCAN+rVV10": -2.23, "rev-vdW-DF2": -1.8, "RPBE-D3": -1.33, "HSE06-D3": -2.17, "ωB97M-V": -2.24}, {"member": "fluorinated monoclinic ZrO₂(-111), with 18.0 F per nm²", "note": "0.8 per nm²; F bonded to the surface's Zr at 2.64 Å; counted from a metastable form of the clean slab; its class is unchecked against measurements", "r²SCAN+rVV10": -0.47, "rev-vdW-DF2": -0.27, "RPBE-D3": -0.14, "HSE06-D3": -0.42, "ωB97M-V": -0.46}, {"member": "fluorinated bixbyite In₂O₃(111), with 3.4 bridging F per nm²", "note": "0.6 per nm²; Si bonded to the surface's F at 1.74 Å, with 2 In–F bonds of the slab opened; its class is unchecked against measurements", "r²SCAN+rVV10": -1.17, "rev-vdW-DF2": -0.57, "RPBE-D3": -0.13, "HSE06-D3": -1.05, "ωB97M-V": -1.15}, {"member": "fluorinated rutile SnO₂(110), with 4.7 terminal F and 4.7 bridging F per nm²", "note": "0.8 per nm²; no bond to the surface; its class is unchecked against measurements", "r²SCAN+rVV10": -0.4, "rev-vdW-DF2": -0.24, "RPBE-D3": -0.2, "HSE06-D3": -0.34, "ωB97M-V": -0.36}, {"member": "fluorinated monoclinic HfO₂(-111), with 18.3 F per nm²", "note": "0.8 per nm²; F bonded to the surface's Hf at 2.64 Å; counted from a metastable form of the clean slab; its class is unchecked against measurements", "r²SCAN+rVV10": -0.47, "rev-vdW-DF2": -0.25, "RPBE-D3": -0.12, "HSE06-D3": -0.41, "ωB97M-V": -0.46}], "agreement": {"margin": 0.05, "all methods": {"on_each_member's_sign": {"agree": 9, "disagree": 1}, "on_each_pair's_order": {"agree": 13, "disagree": 19, "too_close_to_tell": 13}}, "rev-vdW-DF2 against r²SCAN+rVV10": {"on_each_member's_sign": {"agree": 9, "disagree": 0, "too_close_to_tell": 1}, "on_each_pair's_order": {"agree": 30, "disagree": 6, "too_close_to_tell": 9}, "mean_difference": 0.3, "mean_absolute_difference_as_percent_of_the_mean_size": 41.7, "mean_absolute_difference_in_changes_between_members_as_percent_of_their_mean_size": 42.2}, "RPBE-D3 against r²SCAN+rVV10": {"on_each_member's_sign": {"agree": 9, "disagree": 1}, "on_each_pair's_order": {"agree": 13, "disagree": 19, "too_close_to_tell": 13}, "mean_difference": 0.484, "mean_absolute_difference_as_percent_of_the_mean_size": 67.3, "mean_absolute_difference_in_changes_between_members_as_percent_of_their_mean_size": 81.4}, "HSE06-D3 against r²SCAN+rVV10": {"on_each_member's_sign": {"agree": 10, "disagree": 0}, "on_each_pair's_order": {"agree": 36, "disagree": 0, "too_close_to_tell": 9}, "mean_difference": 0.1, "mean_absolute_difference_as_percent_of_the_mean_size": 13.9, "mean_absolute_difference_in_changes_between_members_as_percent_of_their_mean_size": 19.2}, "ωB97M-V against r²SCAN+rVV10": {"on_each_member's_sign": {"agree": 10, "disagree": 0}, "on_each_pair's_order": {"agree": 40, "disagree": 0, "too_close_to_tell": 5}, "mean_difference": 0.029, "mean_absolute_difference_as_percent_of_the_mean_size": 4.3, "mean_absolute_difference_in_changes_between_members_as_percent_of_their_mean_size": 4.7}}}]}